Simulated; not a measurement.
{"formula": "La2PtAu", "space_group": "Pmc2_1", "property": "orbital make-up of the electronic states", "method": {"name": "r²SCAN, with Löwdin's projections of the states", "program": "our DFT code", "known_error": "In our tests on 61 crystals, our DFT code and VASP agreed within 0.05 eV on a centre and 1 point on a share nine times in ten, but another choice of orbitals often changes a share by 10 to 60% of itself, and typically moves a centre by 0.1 eV, or by 0.3 for an early metal's d and 0.7 for a metal's p."}, "notes": ["Our DFT code projects the states on free atoms' orbitals, made orthogonal by Löwdin's method, and our own script averages over energy, so counts and shares are approximate.", "A shell's centre is the mean energy of the middle 80% of its filled states, over all its element's atoms, and its marks are the means around their 10% and 90% points. Its count includes its share of the bonds, so a formally empty shell has one too.", "Energies are from the Fermi level, and states are counted down to −12 eV, or −17 for La 5d. A shell may have gaps between its marks, so its centre is a mean and needn't be a level. Weight in a distant band can pull a mark far out, and the centre too.", "Densities of states are of both spins, and are converged to about 5%, except beside narrow peaks and in dips. Those at the Fermi level are averaged over about 0.1 eV, so beside a steep edge they take in its tail.", "The rest of the states lies in shells that aren't named, such as most elements' outer s, or in no orbital, as between the atoms. Most metals' empty p shells aren't projected on, so their neighbours' counts and shares take in part of that weight.", "The d shell of La is wide enough to take in part of the neighbours' states, so its weight in the filled states and at the Fermi level can be too high.", "The f shell of La is empty in the free atom, so its count is mixed in from other states, and its weight in the filled states and at the Fermi level depends much on the projection.", "These states are calculated without spin–orbit coupling, which would split Au 5d and Pt 5d."], "structure": {"cell": {"a": 4.758, "b": 5.87, "c": 7.56}, "sites": [["La", "2a", 0, 0.115, 0], ["La", "2b", 0.5, 0.402, 0.3748], ["Pt", "2a", 0, 0.4056, 0.6417], ["Au", "2b", 0.5, 0.0936, 0.7259]], "relaxed_in": "r²SCAN", "starting_structure": "a guess, made by putting other elements into another crystal's structure, and relaxing or resizing it with learned potentials"}, "values": {"filled_shells": {"La 5d": {"electrons_per_atom": 2.2, "centre_eV": -2.41, "lower_mark_eV": -5.4, "upper_mark_eV": -0.2}, "La 4f": {"electrons_per_atom": 0.2, "centre_eV": -2.43, "lower_mark_eV": -5.2, "upper_mark_eV": -0.2}, "Pt 5d": {"electrons_per_atom": 9.0, "centre_eV": -3.22, "lower_mark_eV": -4.3, "upper_mark_eV": -2.6}, "Au 5d": {"electrons_per_atom": 9.5, "centre_eV": -5.22, "lower_mark_eV": -5.6, "upper_mark_eV": -4.2}}, "states_at_the_fermi_level_per_eV_per_atom": 0.81, "mean_states_per_eV_per_atom_in_ranges_from_the_fermi_level": {"−1.5 to 0 eV": 0.49, "−0.3 to 0 eV": 0.73, "0 to 0.3 eV": 0.86, "0 to 1.5 eV": 1.09}, "shares_at_the_fermi_level_percent": {"La 5d": 67, "La 4f": 7, "Pt 5d": 4, "Au 5d": 2, "the rest": 20}, "states_at_the_fermi_level_per_eV_per_atom_of_its_element": {"La 5d": 1.09, "La 4f": 0.11, "Pt 5d": 0.13, "Au 5d": 0.055}}, "ground_state": {"method": "r²SCAN", "program": "our DFT code", "energy_above_hull_meV_per_atom": 11, "magnetic_order": "none"}, "notes_on_the_results": {"notes": ["Within 1.5 eV of the Fermi level the density of states, per eV and atom and averaged over about 0.1 eV, is highest (1.81) at +1.30 eV. Within 1.5 eV of the Fermi level it is lowest (0.065) at the lower end of that range.", "The remaining notes are on the crystal's structure and ground state.", "The crystal lies 11 meV per atom above another structure of this formula, one from our own calculations in space group Pmma."]}, "run_times": {"this_property": ["Our DFT code, r²SCAN single point with density of states (8 atoms, 240 k-points, 1,386-point k-mesh for the density of states): 33 s on 16 vCPUs (AMD EPYC)."]}}